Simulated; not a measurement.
{"formula": "Na3AlB4O9", "space_group": "P2_1/m", "property": "Bader charges", "method": {"name": "r²SCAN, with Bader's analysis of the density", "program": "our DFT code", "known_error": "In our tests on over 100 crystals, our DFT code's and VASP's mean charges of an element differed by 0.01 e in the median, and by about 0.3 e at most, in perchlorates, where our DFT code's match a calculation with all the electrons."}, "notes": ["A Bader charge is not an oxidation state: in a salt it's usually smaller, and in an alloy it also counts how the atoms share the space.", "Our own script averages the atoms' charges, and gives any maximum of the density on a bond between two like atoms of a non-metal or metalloid to those atoms.", "The remaining notes are on the crystal's structure and ground state.", "The gap in r²SCAN is typically 20 to 30% too narrow, by our tests."], "structure": {"cell": {"a": 6.155, "b": 8.658, "c": 6.793, "beta": 99.34}, "sites": [["Na", "2e", 0.0726, 0.25, 0.007], ["Na", "4f", 0.2527, 0.5338, 0.3182], ["Al", "2e", 0.2857, 0.25, 0.6397], ["B", "2e", 0.4863, 0.25, 0.291], ["B", "2e", 0.6155, 0.25, 0.9766], ["B", "4f", 0.2532, 0.5431, 0.7775], ["O", "2e", 0.289, 0.25, 0.3824], ["O", "2e", 0.4294, 0.25, 0.0772], ["O", "2e", 0.5588, 0.25, 0.7643], ["O", "4f", 0.1393, 0.0909, 0.7202], ["O", "4f", 0.2384, 0.6097, 0.9583], ["O", "4f", 0.378, 0.6079, 0.6481]], "relaxed_in": "r²SCAN", "starting_structure": "a guess, made by putting other elements into another crystal's structure, and relaxing or resizing it with learned potentials"}, "values": {"mean_charges_e": {"Na": 0.89, "Al": 2.57, "B": 2.42, "O": -1.66}, "mean_basin_volumes_Å3": {"Na": 8.6, "Al": 3.6, "B": 1.4, "O": 16.0}}, "ground_state": {"method": "r²SCAN", "program": "our DFT code", "energy_above_hull_meV_per_atom": 0, "magnetic_order": "none"}, "run_times": {"this_property": ["Our DFT code, r²SCAN single point with Bader charges (34 atoms, 108 k-points): 14 s on 16 vCPUs (AMD EPYC)."]}}